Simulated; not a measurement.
{"property": "wetting of a surface by a metal: the energies of its first pseudomorphic layers", "metal": "Cu", "substrate": "Ag(110)", "series": ["Whole layers on Ag(110), by the metal", "Whole layers of Cu, by the substrate"], "slab": "The slab was cut from the bulk crystal, and its lowest 3 atoms are held. Its cell has 11 atoms.", "method": "Plane-wave PAW DFT, with a dipole correction, a 17×12 k-mesh shifted off Γ and 0.15 eV of Gaussian smearing, from which the energies are extrapolated to none. r²SCAN+rVV10 (cutoff 450 eV) chose the structures. PBEsol (420 eV), rev-vdW-DF2 (420 eV) and RPBE (420 eV) relaxed those again wherever they give a value, with no wider search. Each of these has its own lattice constant. In the DFT code each final energy had a search for lower electronic states with collinear spins, which doesn't try every magnetic order. There is no spin–orbit, zero-point or thermal term, and no vibrations were calculated. The free atom is in each method's lowest state, which needn't be the real atom's.", "search": "Each layer has one atom in the face's smallest cell. It was relaxed from each deep hollow of the best stack so far. The stacks of two and three were also built whole on the clean slab, with each layer in either of its two deepest places, and relaxed. Each method then relaxed the best again from a shifted start with no symmetry, while the other places may be saddles. The buried layer began as the first, with its atom and the substrate's top one swapped. The face's smallest cell allows nothing with a longer period, such as a slightly denser or looser layer, a dislocation, a ripple, or an alloy or antiferromagnetic order within a layer, any of which could lie lower. The clean face is unreconstructed too, which favours wetting where the real one reconstructs.", "definitions": "A layer's energy is the best stack's with it less the best without it, for each atom, over the unstrained bulk metal. If the first is negative, a whole layer is lower than large islands on this bare surface, so the metal wets it in equilibrium. If it's positive, this pseudomorphic layer alone doesn't wet.", "known_errors": "This method missed our own mark against measurements. In r²SCAN+rVV10 the first layer's sign gave the observed growth in 29 of 35 pairs, and wrongly said 'wets' in 1 and 'does not wet' in 5, while guessing that metals alone are wetted gets 29. Most of the latter misses are cobalt's. Real growth needn't be in equilibrium, and no nitride or carbide was among those pairs. On twelve of their own faces, metals' layers, which should be zero, were within 0.04 eV of it (about 1% of their cohesive energies). The smallest cell can hold a layer that isn't stable. ", "doubts": ["Some of these results are doubtful; see the notes after them."], "layers'_energies_over_the_bulk_metal_eV": {"layer 1": {"r²SCAN+rVV10": 0.53, "PBEsol": 0.48, "rev-vdW-DF2": 0.43, "RPBE": 0.48}, "layer 2": {"r²SCAN+rVV10": 0.34, "PBEsol": 0.33, "rev-vdW-DF2": 0.29, "RPBE": 0.28}, "layer 3": {"r²SCAN+rVV10": -0.02, "PBEsol": -0.04, "rev-vdW-DF2": -0.03, "RPBE": -0.01}}, "agreement_on_the_sign": {"layer 1": "all 4 methods agree", "layer 2": "all 4 methods agree", "layer 3": "too close to tell, as a value is within 0.04 eV of zero"}, "first_layer's_change_of_the_surface_energy_J_per_m2": {"r²SCAN+rVV10": 0.72, "PBEsol": 0.67, "rev-vdW-DF2": 0.58, "RPBE": 0.61}, "first_layer's_binding_against_free_atoms_eV": {"r²SCAN+rVV10": 3.61, "PBEsol": 3.59, "rev-vdW-DF2": 3.16, "RPBE": 2.56}, "first_layer_buried_under_the_substrate's_top_layer_over_lying_on_it_eV": {"r²SCAN+rVV10": -0.02, "PBEsol": -0.03, "rev-vdW-DF2": -0.02, "RPBE": -0.05}, "free_atom's_unpaired_electrons": {"r²SCAN+rVV10": 1.0, "PBEsol": 1.0, "rev-vdW-DF2": 1.0, "RPBE": 1.0}, "bulk_metal_cohesive_energy_eV": {"r²SCAN+rVV10": 4.14, "PBEsol": 4.08, "rev-vdW-DF2": 3.6, "RPBE": 3.04}, "in_r²SCAN+rVV10": {"surface_cell_ang": [[2.883, 0.0], [0.0, 4.077]], "bulk_metal": "fcc, with a = 3.561 Å", "principal_strains_of_the_layers_percent": {"against its own fcc (110)": [14.5, 14.5]}, "clean_slab": {"work_function_eV": 4.12}, "with 1 layer": {"neighbours_beneath_from_the_first_layer_up": ["1 Ag at 2.54 Å and 4 Ag at 2.66 Å, and straight above Ag at a depth of 2.54 Å"], "bader_charges_from_the_first_layer_up_e": [0.07], "Hirshfeld_moments_from_the_first_layer_up_muB": [0.0], "top_layer's_d_band_centre_within_-10_to_8_eV_of_the_Fermi_level_eV": -2.12, "work_function_eV": 4.42, "atoms_ang": ["Ag 0.000 0.000 2.000", "Ag 1.441 2.038 3.441", "Ag 0.000 0.000 4.883", "Ag 1.441 2.038 6.327", "Ag 0.000 0.000 7.773", "Ag 1.441 2.038 9.214", "Ag 0.000 0.000 10.660", "Ag 1.441 2.038 12.101", "Ag 0.000 0.000 13.556", "Ag 1.441 2.038 14.956", "Ag 0.000 0.000 16.584", "Cu 1.441 2.038 17.495"]}, "with 2 layers": {"neighbours_beneath_from_the_first_layer_up": ["2 Ag at 2.67 Å", "4 Cu at 2.53 Å and 2 Ag at 2.59 Å"], "bader_charges_from_the_first_layer_up_e": [0.01, 0.01], "Hirshfeld_moments_from_the_first_layer_up_muB": [0.0, 0.0], "top_layer's_d_band_centre_within_-10_to_8_eV_of_the_Fermi_level_eV": -2.26, "work_function_eV": 4.63, "atoms_ang": ["Ag 0.000 0.000 2.000", "Ag 1.441 2.038 3.441", "Ag 0.000 0.000 4.883", "Ag 1.445 2.038 6.326", "Ag 0.008 0.000 7.773", "Ag 1.453 2.038 9.209", "Ag 0.015 0.000 10.661", "Ag 1.459 2.038 12.091", "Ag 0.019 0.000 13.539", "Ag 1.462 2.038 14.994", "Ag 0.021 0.000 16.368", "Cu 0.021 2.038 18.086", "Cu 1.462 4.077 18.522"]}, "with 3 layers": {"neighbours_beneath_from_the_first_layer_up": ["1 Ag at 2.58 Å and 4 Ag at 2.70 Å, and straight above Ag at a depth of 2.58 Å", "2 Cu at 2.48 Å and 2 Ag at 2.84 Å", "2 Cu at 2.39 Å and 4 Cu at 2.54 Å"], "top_layer's_other_places_over_this_one_eV": {"2 Cu at 2.40 Å and 2 Cu at 2.42 Å, and straight above Ag at a depth of 4.87 Å": 0.49}, "bader_charges_from_the_first_layer_up_e": [0.05, 0.01, -0.02], "Hirshfeld_moments_from_the_first_layer_up_muB": [0.0, 0.0, 0.0], "top_layer's_d_band_centre_within_-10_to_8_eV_of_the_Fermi_level_eV": -2.31, "work_function_eV": 4.67, "atoms_ang": ["Ag 0.000 0.000 2.000", "Ag 1.441 2.038 3.441", "Ag 0.000 0.000 4.883", "Ag 1.442 2.038 6.327", "Ag 0.002 0.000 7.772", "Ag 1.445 2.038 9.217", "Ag 0.005 0.000 10.659", "Ag 1.448 2.038 12.103", "Ag 0.007 0.000 13.551", "Ag 1.450 2.038 14.962", "Ag 0.009 0.000 16.515", "Cu 1.450 2.038 17.544", "Cu 1.450 4.077 18.964", "Cu 2.892 6.116 19.447"]}, "with the buried layer": {"top_atoms_ang": ["Ag 0.000 0.000 13.567", "Ag 1.441 2.038 14.947", "Cu 0.000 0.000 16.339", "Ag 1.441 2.038 17.594"]}}, "notes_on_the_results": {"doubts": ["In r²SCAN+rVV10's stack of 2, the two layers differ in height by only 0.44 Å, and so are really one denser, buckled layer. The misfit strain of the open face doesn't describe it, and an energy that uses this stack includes that change of structure.", "In r²SCAN+rVV10's stack of 3, the upper two layers differ in height by only 0.48 Å, and so are really one denser, buckled layer. The misfit strain of the open face doesn't describe it, and an energy that uses this stack includes that change of structure."]}, "run_times": ["r²SCAN+rVV10 relaxation of a bulk metal in the DFT code, 2 runs (1 atoms): 8 s each on 8 vCPUs (AMD EPYC).", "r²SCAN+rVV10 relaxation of a clean slab (11 atoms): 136 s on 16 vCPUs (AMD EPYC).", "r²SCAN+rVV10 relaxation of whole layers, with the search for lower states, in the DFT code, 18 runs (12 to 14 atoms): 194 to 853 s each on 8 vCPUs (AMD EPYC, AMD EPYC 9755, Intel Xeon).", "r²SCAN+rVV10 relaxation of whole layers from a shifted start, with no symmetry, in the DFT code, 4 runs (12 to 14 atoms): 72 to 222 s each on 8 vCPUs (AMD EPYC).", "PBEsol relaxation of a bulk metal in the DFT code, 2 runs (1 atoms): 7 to 8 s each on 8 vCPUs (AMD EPYC).", "PBEsol relaxation of a clean slab (11 atoms): 12 s on 16 vCPUs (AMD EPYC).", "PBEsol relaxation of whole layers, with the search for lower states, in the DFT code, 4 runs (12 to 14 atoms): 62 to 107 s each on 8 vCPUs (AMD EPYC).", "PBEsol relaxation of whole layers from a shifted start, with no symmetry, in the DFT code, 4 runs (12 to 14 atoms): 40 to 74 s each on 8 vCPUs (AMD EPYC).", "rev-vdW-DF2 relaxation of a bulk metal in the DFT code, 2 runs (1 atoms): 6 to 8 s each on 8 vCPUs (AMD EPYC).", "rev-vdW-DF2 relaxation of a clean slab (11 atoms): 14 s on 16 vCPUs (AMD EPYC).", "rev-vdW-DF2 relaxation of whole layers, with the search for lower states, in the DFT code, 4 runs (12 to 14 atoms): 73 to 151 s each on 8 vCPUs (AMD EPYC).", "rev-vdW-DF2 relaxation of whole layers from a shifted start, with no symmetry, in the DFT code, 4 runs (12 to 14 atoms): 43 to 146 s each on 8 vCPUs (AMD EPYC).", "RPBE relaxation of a bulk metal in the DFT code, 2 runs (1 atoms): 6 to 8 s each on 8 vCPUs (AMD EPYC).", "RPBE relaxation of a clean slab (11 atoms): 14 s on 16 vCPUs (AMD EPYC).", "RPBE relaxation of whole layers, with the search for lower states, in the DFT code, 4 runs (12 to 14 atoms): 76 to 134 s each on 8 vCPUs (AMD EPYC).", "RPBE relaxation of whole layers from a shifted start, with no symmetry, in the DFT code, 4 runs (12 to 14 atoms): 54 to 90 s each on 8 vCPUs (AMD EPYC).", "r²SCAN+rVV10 single point of a clean slab, with the search for lower states, in the DFT code (11 atoms): 84 s on 16 vCPUs (AMD EPYC).", "r²SCAN+rVV10 states of a free atom in the DFT code (1 atoms): 31 s on 8 vCPUs (AMD EPYC).", "PBEsol single point of a clean slab, with the search for lower states, in the DFT code (11 atoms): 49 s on 16 vCPUs (AMD EPYC).", "PBEsol states of a free atom in the DFT code (1 atoms): 11 s on 8 vCPUs (AMD EPYC).", "rev-vdW-DF2 single point of a clean slab, with the search for lower states, in the DFT code (11 atoms): 51 s on 16 vCPUs (AMD EPYC).", "rev-vdW-DF2 states of a free atom in the DFT code (1 atoms): 23 s on 8 vCPUs (AMD EPYC).", "RPBE single point of a clean slab, with the search for lower states, in the DFT code (11 atoms): 44 s on 16 vCPUs (AMD EPYC).", "RPBE states of a free atom in the DFT code (1 atoms): 11 s on 8 vCPUs (AMD EPYC)."]}